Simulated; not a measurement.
{"formula": "RbBaAs3", "space_group": "C2/m", "property": "Bader charges", "method": {"name": "r²SCAN+rVV10, with Bader's analysis of the density", "program": "our DFT code", "known_error": "In our tests on over 100 crystals, our DFT code's and VASP's mean charges of an element differed by 0.01 e in the median, and by about 0.3 e at most, in perchlorates, where our DFT code's match a calculation with all the electrons."}, "notes": ["Sites are numbered by element in the order of the structure's list, and are given only where an element's atoms differ by 0.05 e or more.", "A Bader charge is not an oxidation state: in a salt it's usually smaller, and in an alloy it also counts how the atoms share the space.", "Our own script averages the atoms' charges, and gives any maximum of the density on a bond between two like atoms of a non-metal or metalloid to those atoms."], "caution": "The crystal's structure or ground state is in some doubt; see the notes after the results.", "values": {"mean_charges_e": {"Rb": 0.77, "Ba": 1.32, "As": -0.7}, "charges_of_unlike_sites_e": {"As1": -0.65, "As2": -0.72}, "mean_basin_volumes_Å3": {"Rb": 30.4, "Ba": 28.8, "As": 35.4}}, "structure": {"cell": {"a": 9.576, "b": 8.686, "c": 9.191, "beta": 120.07}, "sites": [["Rb", "4g", 0, 0.2388, 0], ["Ba", "4i", 0.2599, 0, 0.4873], ["As", "4i", 0.1925, 0, 0.7998], ["As", "8j", 0.0437, 0.2361, 0.6524]], "relaxed_in": "r²SCAN+rVV10", "starting_structure": "a guess, made by putting other elements into another crystal's structure, and relaxing or resizing it with learned potentials"}, "ground_state": {"method": "r²SCAN+rVV10", "program": "our DFT code", "energy_above_hull_meV_per_atom": 29, "magnetic_order": "none"}, "notes_on_the_results": {"notes": ["The remaining notes are on the crystal's structure and ground state.", "At its size, the gap in r²SCAN+rVV10 is typically 20 to 40% too narrow, by our tests, and can be under half the real one."]}, "run_times": {"this_property": ["Our DFT code, r²SCAN+rVV10 single point with Bader charges (10 atoms, 128 k-points): 14 s on 16 vCPUs (AMD EPYC)."]}}